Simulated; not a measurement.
{"reaction": "Si(CH3)3(N(CH3)2) + Si(OH)2(OSiH3)2 → Si(CH3)3(OSi(OH)(OSiH3)2) + HN(CH3)2", "site": "Si(OH)2(OSiH3)2 stands for a geminal silanol. The surface is silica.", "what": "Exchange. It breaks Si–N and H–O, and makes Si–O and H–N.", "about": "In area-selective deposition, unwanted growth often starts at a few sites or flaws of the surface that should stay bare. This is one first reaction at such a site, of a precursor, a fragment of one, an inhibitor, a co-reactant or a by-product. The second reactant is a small molecule that stands for one site of a surface, and its other groups only cap the bonds that would go on into the solid. It's free in the gas, so it lacks the solid's stiffness, crowding and neighbouring sites, and a cap that bends round and binds can set a value or a trend. Each molecule is taken as a monomer, though some dimerise, as many of Al's do. The entropies and rates are those of two free molecules, so they don't give a chance of sticking to a surface. The reaction was listed by rule, so the same pair may react faster in another way, and its molecules may never have been made. A complex may be held by a cap, and needn't be the lowest. Formulas show which atoms were joined at the start, and no multiple bonds.", "method": {"program": "PySCF 2.15.1, in Gaussian basis sets with density fitting. Elements beyond Kr have scalar-relativistic core potentials, and lighter ones no relativity.", "search": "The learned potential OrbMol-v2 searched each molecule's shapes, conformers and spins. It sought the path from random guesses with the bonds half made, and by drawing the free molecules together, and followed each saddle down on both sides. Isomers of one complex are taken to interconvert freely.", "structures": "The lowest few forms of each molecule and the lowest path's saddles were relaxed in ωB97X-D3(BJ), in def2-TZVP with def2-SVP on C and H. So were that path's intermediates, and the reactants' complex and the deepest one where the potential binds them by over 34 kJ/mol, in one whole spin. That functional also gave the harmonic vibrations (by finite differences), the dipoles, the Mayer bond orders and the Hirshfeld charges, whose free atoms are spherical, spin-restricted Hartree–Fock ones.", "energies": "Single points on those structures in def2-TZVPD, with no counterpoise correction. ωB97M-V is the main method, and each molecule has the spin that is lowest in it. Open shells are unrestricted, and so is a singlet saddle, pair's complex or molecule with a partly filled d shell, where ωB97X-D3(BJ) finds that lower. Those states were tested for stability only in that functional, from which the others start. The d⁰ molecules of Cr, Ru and Os were tested too, unless a doubt says otherwise, but are taken as open shells only where all four functionals prefer that by 8 kJ/mol or more, since exact exchange favours it. Other singlet molecules are restricted and untested. r²SCAN has no exact exchange, and usually puts barriers too low. Spin–orbit coupling is left out, but for the levels of free O, OH and halogen atoms, which are from separate first-order PBE0 runs in our DFT code.", "thermal_terms": "Ideal gases at 1 bar, of rigid rotors with unscaled harmonic vibrations, each in one conformer. The entropy of modes under about 100 cm⁻¹ is damped by Grimme's formula. All the methods share these terms.", "rates": "Transition-state theory from the free reactants over each saddle, with Eckart's tunnelling. That is in series with their meeting, as hard spheres 5 Å across, and with the products' parting, by detailed balance with such a meeting (or for a single product, with its falling apart at kT/h). They're forward rates, in the limit of high pressure, with any complex in a steady state. An error of 10 kJ/mol changes one eightfold at 300 °C. The shared entropies' error can be tenfold too, and isn't in the spread."}, "known_errors": ["Against measurements on small molecules, ωB97M-V missed three of our five marks. Its reaction enthalpies are off by 7 kJ/mol on average (8%) in 27 cases with no transition metal, which passed, and by 20 (24%) in 14 with one, which missed. Its 16 rates of abstraction are off threefold on average, which passed. Its 12 other rates are off twentyfold, and their changes between like cases by 106%, which missed. The worst are its only two of transition metals: Ti(NMe2)4 with NH3 is ten million times too slow, for no known reason, and Fe(CO)4 with H2, which changes spin, 20,000 times too fast. Its 20 activation energies are off by 7 kJ/mol (42%), which missed. In that order CCSD(T), which lacks that Ti case, is off by 6%, 16%, elevenfold, eightfold and 21%. Four more cases have no calculated rate. Nearly all the rates are of silanes and germanes, and none is of Mo, W, Ru, Rh or Ir, nor of an exchange between centres, a silylation, an addition to an oxo or a transfer of O.", "In 47 random cases with a rate, most of them small, a separate search from other random starts gave one over ten times higher in 1 (2%), by 300,000 times, and over ten times lower in 2.", "DFT refines only the potential's lowest saddle for a stage, unless that fails. ", "No site's model was checked against a measurement on a surface. So a small difference between two sites may be chance."], "molecules": {"Si(CH3)3(N(CH3)2)": {"spin": "singlet", "reacting_bonds": ["Si–N 1.74 Å, order 1.07"], "charges_e": ["Si +0.41"], "dipole_D": 0.31, "symmetry_number": 1}, "Si(OH)2(OSiH3)2": {"spin": "singlet", "reacting_bonds": ["H–O 0.96 Å, order 0.93"], "dipole_D": 1.16, "symmetry_number": 1}, "Si(CH3)3(OSi(OH)(OSiH3)2)": {"spin": "singlet", "reacting_bonds": ["Si–O 1.67 Å, order 1.02"], "charges_e": ["Si +0.46"], "dipole_D": 0.91, "symmetry_number": 1}, "HN(CH3)2": {"spin": "singlet", "reacting_bonds": ["H–N 1.01 Å, order 0.98"], "dipole_D": 1.07, "symmetry_number": 1}}, "reaction_enthalpy_at_298_K_kJ_mol": {"ωB97M-V": -74.1, "PW6B95-D3(BJ)": -78.2, "PBE0-D3(BJ)": -73.6, "r²SCAN-D4": -76.4, "range": "4.6 kJ/mol, 6% of their mean size", "signs": "agree"}, "of_which_zero_point_kJ_mol": 3.3, "reaction_entropy_at_298_K_J_mol_K": -11.1, "ωB97M-V_reaction_free_energy_at_1_bar_kJ_mol": {"100 °C": -69.4, "200 °C": -67.2, "300 °C": -64.8, "400 °C": -62.3}, "paths": [{"whole_spin": "singlet", "tries": 224, "path": "The lowest found. A lower one may exist.", "stages": [{"saddle_between": "the reactants' complex and the products' complex, by descents on the potential, whose saddle is like this one", "imaginary_mode_cm-1": "103i", "enthalpy_over_the_free_reactants_at_298_K_kJ_mol": {"ωB97M-V": 18.5, "PW6B95-D3(BJ)": 19.7, "PBE0-D3(BJ)": 20.3, "r²SCAN-D4": 19.1, "range": "1.8 kJ/mol, 9% of their mean size", "signs": "agree"}, "of_which_zero_point_kJ_mol": 15.4, "entropy_at_298_K_J_mol_K": -232.3, "parting": ["Si–N 1.90 Å, order 0.75", "H–O 1.69 Å, order 0.11"], "forming": ["Si–O 2.34 Å, order 0.28", "H–N 1.04 Å, order 0.84"], "charge_on_the_first_reactants_atoms_e": 0.38, "structure_Å": "C 0.00 0.00 0.00; H 0.62 0.43 -0.80; H 0.45 -0.94 0.34; H -0.07 0.70 0.85; N -1.35 -0.26 -0.54; C -2.17 -1.11 0.35; H -2.24 -0.65 1.34; H -3.18 -1.22 -0.07; H -1.70 -2.10 0.44; Si -2.22 1.31 -1.18; C -3.77 0.87 -2.11; H -3.72 1.29 -3.12; H -3.86 -0.22 -2.24; H -4.67 1.24 -1.60; C -2.82 1.95 0.50; H -2.01 2.15 1.22; H -3.33 2.92 0.32; H -3.56 1.30 0.99; C -1.10 2.68 -1.78; H -1.32 2.89 -2.84; H -1.25 3.60 -1.20; H -0.04 2.40 -1.74; O 1.33 0.71 -3.12; H 2.12 0.83 -3.66; Si -0.02 0.20 -3.92; O -1.27 0.13 -2.96; H -1.23 -0.68 -1.49; O -0.23 1.19 -5.22; Si -1.64 1.61 -5.93; H -2.39 2.59 -5.10; H -1.33 2.25 -7.24; H -2.51 0.43 -6.16; O 0.30 -1.31 -4.53; Si -0.49 -2.66 -4.05; H 0.20 -3.83 -4.65; H -1.91 -2.67 -4.48; H -0.44 -2.82 -2.57"}], "lowest_complexes_found": [{"what": "the reactants' complex", "enthalpy_over_the_free_reactants_at_298_K_kJ_mol": {"ωB97M-V": -48.7, "PW6B95-D3(BJ)": -48.2, "PBE0-D3(BJ)": -53.4, "r²SCAN-D4": -51.9, "range": "5.2 kJ/mol, 10% of their mean size", "signs": "agree"}, "entropy_at_298_K_J_mol_K": -199.2, "parting": ["Si–N 1.77 Å, order 0.92", "H–O 1.00 Å, order 0.86"], "forming": ["Si–O 3.70 Å, order 0.00", "H–N 1.75 Å, order 0.12"], "charge_on_the_first_reactants_atoms_e": 0.16}]}], "rates": {"°C": [100, 200, 300, 400], "log10_rate_constant_cm3_per_molecule_and_s": {"ωB97M-V": [-21.2, -20.5, -20.0, -19.7], "PW6B95-D3(BJ)": [-21.3, -20.6, -20.1, -19.8], "PBE0-D3(BJ)": [-21.4, -20.7, -20.2, -19.8], "r²SCAN-D4": [-21.2, -20.5, -20.1, -19.7], "range": [0.2, 0.2, 0.2, 0.1]}, "ωB97M-V_log10_chance_per_collision": [-11.6, -11.0, -10.5, -10.2], "ωB97M-V_limited_at_300_°C_by": "a saddle", "ωB97M-V_tunnelling_factor_at_the_highest_saddle": [1.0, 1.0, 1.0, 1.0]}, "run_times": ["search over shapes, conformers and spins, with the learned potential OrbMol-v2, 3 runs (10 to 22 atoms): 25 to 82 s each on 4 vCPUs (AMD EPYC).", "ωB97X-D3(BJ) relaxations and vibrations, and single points in four functionals, in PySCF, 2 runs (15 to 22 atoms): 660 to 1,181 s each on 8 vCPUs (AMD EPYC).", "search over shapes, conformers and spins, with the learned potential OrbMol-v2 (27 atoms): 154 s on 16 vCPUs (AMD EPYC).", "ωB97X-D3(BJ) relaxations and vibrations, and single points in four functionals, in PySCF (27 atoms): 2,487 s on 16 vCPUs (AMD EPYC).", "ωB97X-D3(BJ) relaxations and vibrations, and single points in four functionals, in PySCF (10 atoms): 95 s on 4 vCPUs (AMD EPYC).", "search for a reaction's path, with the learned potential OrbMol-v2, 2 runs (37 atoms): 1,552 to 1,833 s each on 16 vCPUs (AMD EPYC).", "ωB97X-D3(BJ) saddle search and vibrations, and single points in four functionals, in PySCF (37 atoms): 6,170 s on 32 vCPUs (AMD EPYC).", "ωB97X-D3(BJ) relaxation of a complex, its vibrations, and single points in four functionals, in PySCF (37 atoms): 4,731 s on 32 vCPUs (AMD EPYC)."]}